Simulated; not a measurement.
{"what": "One Kr atom of 25 eV hits bare Si(100), with buckled dimers (p(2×2)), after adding 10.2 Cl per nm², along the normal, as an ion from a plasma would", "aimed_at": "a point 0.1 Å from the highest Si atom", "series": "Other records change one of the energy, the projectile, the angle, the aim and the surface.", "method": "Born–Oppenheimer dynamics on r²SCAN forces from plane-wave PAW DFT in VASP, at a cutoff of 400 eV, with the PAW files Si_GW, H_GW, Cl_h and Kr_GW, the Γ point, Gaussian smearing of 0.08 eV and no dipole correction. Our script moved the atoms by velocity Verlet, with a varying time step. The slab was relaxed in r²SCAN, to forces of 0.03 eV/Å, and starts at rest, with no thermal or zero-point motion. The Kr arrives as a neutral atom with 25 eV far from the surface, and stands for an ion that has been neutralised on its way in. The atoms at the slab's back are on weak springs, with friction and a mass of at least 16 daltons, so that they take up the shock as a deep solid would. Atoms over 6.1 Å to the side of the first contact have a weaker friction, which takes up what would have spread sideways, unless the projectile has touched them or they're off their sites. Spin-polarised states are tried as atoms come loose. They're also tried every 70 steps while a bond is broken. From 701 fs on, up to 32 more trials come every four steps while a recoil of B, C, N, O, S, Se, Mo or W that has been torn from its bonds has no moment, or has come back with a high spin (when a lower one is tried), and up to 20 of them every ten steps while a bond is broken and there's no spin. A torn recoil counts as loose. If a trial's state is lower, and the atom or group that gains the moment is loose, that gets the difference back as motion, having been pulled back by too high a state. Otherwise the difference is lost. Whatever comes clear of the slab is taken out of the cell, and its energy is corrected for the rest of its way by calculating it and the slab apart. The run ends 60 fs after the last atom had 1 eV or was on its way out, or at a limit of time or steps. It goes on for up to 510 fs after the hardest collision while a halogen, or a projectile heavier than He, is driven in and most of the energy is potential, since it may then rebound. This one reached its limit at 701 fs, and was continued while something was on its way out, for up to half as long again. If a bond has changed, an atom other than H is over 2 Å from its place, or the slab has gained or lost an atom, it's then relaxed with its back held, which is a sudden quench. Any fall to another spin state that VASP made by itself, between trials, counts in the total's error.", "surface": "The slab was cut from the bulk crystal, with 7 atomic layers and an H-capped back. The lowest 2 layers and their H are held. The p(2×2) buckling stands in for the real face's closely related c(4×2). The modified layer is the lowest of 11,095 structures that a search on learned potentials tried, of which r²SCAN+rVV10 in our DFT code relaxed and ranked the best. It needn't be the form that a plasma leaves. For this impact it was repeated sideways, to 2 times the area and thickened by 2.7 Å of its crystal. The cell is Si₁₄₄Cl₂₄H₃₂, over 236 Å², and 15.7 Å thick. Here only 64 atoms count as its back, and the rest are free. Before the impact, as judged by distance, 24 of the cell's 24 Cl atoms are already bonded to the host (as 14 SiCl, 2 SiCl₂ and 2 SiCl₃).", "known_errors": "This is one trajectory, and no yield or mean. The first collision changes smoothly with the aim and the energy, but what leaves and what damage stays can change wholly with a shift of a few tenths of an Å, as a real surface's vibrations would bring. The surface is undamaged, where one under a plasma is soon disordered. The electrons stay in their ground state, so an ion's neutralisation energy and any heating of the electrons are left out. Along the part of its path that lies no more than 1 Å outside the slab, Lindhard and Scharff's formula puts the projectile's loss to them at 0.2 eV (under 1% of its energy), which is only a rough guide for so slow an atom. The usual cells' sizes and frictions were tested with the learned potential NEP89 and a ZBL repulsion, on 780 impacts of Ar at 25 to 75 eV on 13 surfaces, against cells of about 800 to 1,500 atoms, which for the amorphous ones were wider but no deeper. The projectile's fate was the same in 97%, and the energy that it kept differed by a mean 0.4% of the impact's. Where either cell lost an atom off its top, both lost as many in about 70%. The counts of broken bonds differed by 28% of their mean. This sort of impact hasn't been checked against measurements.", "doubts": ["Some of these results are doubtful; see the notes after them."], "depths": "Depths count down from the host's top, which is the highest atom of its own elements in the slab at rest, outside any loose molecule, and are negative above that. Bonds are judged by distance.", "first_atoms_near_the_line_of_flight_in_r²SCAN": [{"atom": "Cl", "depth_Å": -1.03, "off_the_line_by_Å": 1.85, "bonded_to": "1 Si", "its_shortest_bond_Å": 2.04, "Bader_charge_e": -0.72}, {"atom": "Si", "depth_Å": 0.0, "off_the_line_by_Å": 0.1, "bonded_to": "1 Si and 3 Cl", "its_shortest_bond_Å": 2.04, "Bader_charge_e": 2.1}, {"atom": "Cl", "depth_Å": -0.64, "off_the_line_by_Å": 1.93, "bonded_to": "1 Si", "its_shortest_bond_Å": 2.04, "Bader_charge_e": -0.73}, {"atom": "Cl", "depth_Å": -0.57, "off_the_line_by_Å": 1.87, "bonded_to": "1 Si", "its_shortest_bond_Å": 2.04, "Bader_charge_e": -0.73}], "outcome_in_r²SCAN": "The Kr is reflected, and keeps 0.90 eV (3.6% of its energy). Knocked off the top: SiCl₂. Once relaxed, atoms of the slab that have moved by over 1 Å: 1 Si and 5 Cl (the deepest began 2.3 Å beneath the host's top), of which 1 took a like atom's place. The furthest move is 3.00 Å. Bonds between its remaining atoms that are broken: 2 Si–Si and 1 Si–Cl. New ones: 3 Si–Cl and 1 Si–Si (2.05 to 2.44 Å).", "the_trajectory_in_r²SCAN": {"fs": 779, "steps": 269, "the_projectile's_greatest_depth_Å": -1.2, "its_closest_approaches_Å": {"Cl": 2.31, "Si": 1.81}, "falls_to_a_lower_electronic_state": ["0.05 eV at 557 fs"], "what_came_clear": [{"what": "Kr", "through": "the top", "clear_after_fs": 623, "kinetic_energy_far_away_eV": 0.9, "degrees_from_the_normal": 38, "turned_by_degrees": 142, "cost_of_the_rest_of_its_way_when_taken_out_eV": 0.01}, {"what": "SiCl₂", "through": "the top", "clear_after_fs": 779, "from_depths_Å": [0.0, 2.4, -0.6], "kinetic_energy_far_away_eV": 0.95, "degrees_from_the_normal": 11, "cost_of_the_rest_of_its_way_when_taken_out_eV": 0.07, "kinetic_energy_of_spinning_and_vibrating_then_eV": 0.18}], "greatest_kinetic_energy_of_one_of_the_slab's_atoms_eV": {"Si": {"in_the_trajectory": 3.51, "from_a_head-on_collision_of_two_free_atoms": 18.8}, "Cl": {"in_the_trajectory": 3.47, "from_a_head-on_collision_of_two_free_atoms": 20.89}}, "where_the_energy_is_at_the_end_eV": {"the_motion_of_all_that_left": 2.03, "the_motion_of_all_that_stayed": 3.64, "potential_energy": 7.42, "taken_up_by_friction": 11.67, "lost_in_changes_of_electronic_state": 0.05, "lost_by_the_total's_error": 0.18}, "some_steps": {"columns": ["fs", "the projectile's depth, Å", "its kinetic energy, eV", "its nearest atom, Å", "the slab's kinetic energy, eV", "the potential energy, eV"], "rows": [[1.3, -4.38, 25.02, "Cl 3.83", 0.0, -0.02], [9.8, -3.74, 24.91, "Cl 3.27", 0.0, 0.09], [18.5, -3.09, 24.04, "Cl 2.77", 0.02, 0.95], [27.4, -2.44, 20.33, "Cl 2.40", 0.33, 4.34], [37.8, -1.81, 11.11, "Si 1.90", 3.38, 10.52], [43.2, -1.58, 5.54, "Si 1.81", 7.42, 12.06], [77.1, -1.2, 0.11, "Si 2.28", 11.01, 13.86], [119.1, -1.33, 0.2, "Si 3.28", 11.43, 13.3], [245.1, -1.95, 0.22, "Cl 3.49", 8.79, 14.13], [371.1, -2.65, 0.39, "Cl 3.17", 7.71, 12.68], [497.1, -3.92, 0.89, "Cl 3.86", 6.65, 10.11], [623.1, -5.36, 0.91, "Cl 4.21", 5.83, 8.51], [665.1, null, null, null, 5.12, 8.56], [749.1, null, null, null, 5.19, 7.44]]}}, "the_hardest_collision": {"about": "The step with the greatest force on the projectile, before anything had left. Its potential energy counts from the slab at rest and the projectile far away, and is a single point in each method on r²SCAN's structures. ", "fs": 43.2, "depth_Å": -1.58, "nearest_atom": "Si", "distance_Å": 1.81, "r²SCAN_force_eV_per_Å": 25.4, "the_projectile's_kinetic_energy_eV": 5.54, "potential_energy_eV": {"r²SCAN": 12.06, "r²SCAN+rVV10": 11.89, "PBEsol": 11.13, "RPBE": 12.43}, "the_methods'_spread": "1.30 eV, which is 5% of the impact's energy"}, "afterwards": {"about": "The slab was relaxed in r²SCAN to forces of 0.06 eV/Å, which can leave a few tenths of an eV of strain. The lasting energy is that of this slab, and of each atom or group that was taken out, relaxed and at rest, over the untouched slab's and the free projectile's. The other methods' are single points on r²SCAN's structures. One k-point couples the damage to its periodic images, so each method's value includes +0.00 eV, by which a shifted 2×2 mesh changes r²SCAN's on the same structures.", "lasting_energy_eV (negative is downhill)": {"r²SCAN": 3.84, "r²SCAN+rVV10": 4.14, "PBEsol": 3.79, "RPBE": 3.17}, "methods_on_its_sign": "they agree", "starting_places_with_no_like_atom_within_1_Å": "2 Si and 6 Cl", "the_furthest_moves_of_over_1_Å": ["Cl from 1.19 1.45 0.57 to 2.08 1.21 -2.28", "Cl from -1.82 0.33 1.03 to 0.21 2.42 0.40", "Cl from -4.93 0.73 -1.24 to -2.83 1.33 -0.09", "Si from -0.70 -0.04 -2.31 to -0.98 1.53 -1.01", "Cl from -2.00 3.22 -1.08 to -2.65 4.36 -1.80", "Cl from -3.00 -2.37 -0.66 to -1.86 -1.87 -1.01"]}, "starting_structure": {"about": "36 atoms at and beneath the first contact, relaxed in r²SCAN. All places are in Cartesian Å, with x and y from the aim, and z from the host's top. The line of flight crosses x = y = 0 at z = 0.00.", "cell": [[10.872, 10.872, 0.0], [-10.872, 10.872, 0.0], [0.0, 0.0, 29.7]], "r²SCAN_gap_on_these_k-points_eV": 1.4, "atoms": ["Cl -1.82 0.33 1.03", "Cl 0.68 -1.80 0.64", "Cl 1.19 1.45 0.57", "Si -0.09 -0.03 0.00", "Cl -3.00 -2.37 -0.66", "Cl -2.00 3.22 -1.08", "Cl 3.78 -2.43 -1.07", "Cl -4.61 -5.32 -1.09", "Cl 2.01 4.76 -1.21", "Cl 2.01 -6.12 -1.21", "Cl -4.93 0.73 -1.24", "Cl 5.94 0.73 -1.24", "Cl -0.28 -3.96 -1.95", "Cl -0.28 6.91 -1.95", "Si -0.70 -0.04 -2.31", "Cl 2.37 1.11 -2.42", "Si -2.56 -1.58 -2.52", "Si 1.04 -5.30 -2.82", "Si 1.04 5.57 -2.82", "Si -1.42 2.29 -2.83", "Si -4.78 -4.54 -2.99", "Si 4.25 -2.98 -3.00", "Si -4.27 -0.05 -3.03", "Cl 4.36 3.29 -3.03", "Si -2.94 -3.50 -4.05", "Si -0.29 4.08 -4.06", "Si 2.46 -3.95 -4.17", "Si -3.08 1.56 -4.27", "Si 5.06 -1.20 -4.30", "Si 0.24 -0.55 -4.39", "Si 1.97 1.06 -4.46", "Si 1.16 -2.46 -5.47", "Si 1.08 2.93 -5.58", "Si -1.61 0.29 -5.65", "Si 3.77 0.19 -5.64", "Si -0.29 1.66 -7.01"]}, "notes_on_the_results": {"doubts": ["The run reached its limit of time at 701 fs, and was stopped at 779, so more might yet have happened."]}, "run_times": ["r²SCAN relaxation in VASP (200 atoms): 1,520 s on 32 vCPUs (AMD EPYC).", "single points of a free atom or molecule in VASP, in several spin states (r²SCAN), 2 runs (1 to 3 atoms): 33 to 76 s each on 16 vCPUs (AMD EPYC).", "a leg of a r²SCAN trajectory in VASP, 7 runs (201 atoms): 3,208 to 8,015 s each on 32 vCPUs (AMD EPYC, Intel Xeon).", "single points in VASP (r²SCAN, r²SCAN+rVV10, PBEsol, RPBE), 3 runs (197 to 201 atoms): 760 to 1,005 s each on 32 vCPUs (AMD EPYC).", "single points of a free atom or molecule in VASP, in several spin states (r²SCAN, r²SCAN+rVV10, PBEsol, RPBE), 2 runs (1 to 3 atoms): 46 to 86 s each on 16 vCPUs (AMD EPYC).", "r²SCAN relaxation in VASP, after an impact (197 atoms): 3,013 s on 32 vCPUs (Intel Xeon).", "r²SCAN relaxation in VASP, after an impact (3 atoms): 255 s on 4 vCPUs (AMD EPYC).", "single point in VASP (r²SCAN), 2 runs (197 to 200 atoms): 723 to 1,104 s each on 32 vCPUs (Intel Xeon).", "r²SCAN single point in VASP, with Bader's charges by critic2 (200 atoms): 354 s on 32 vCPUs (Intel Xeon)."]}